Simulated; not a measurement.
{"series": "Adsorption of O on anatase TiO₂(001)", "what_changes": "how the surface is ended", "about": "These values are gathered from the members' own records, and the series may have further members that aren't given here. A pair of members is compared in the methods that have both. The methods disagree on it if two put it in opposite orders, each by more than any stated margin, and it's otherwise too close to tell if one is within that margin. Signs are counted likewise. A percentage is null where the mean size is within the margin. Agreement between methods doesn't show that they're right.", "quantities": [{"quantity": "adsorption energy, in eV", "methods_and_checks": ["Plane-wave PAW DFT, with one adsorbate in a periodic slab's cell. A learned potential proposed the poses, r²SCAN+rVV10 relaxed the best, and the other functionals took its lowest structure, which they relaxed again on metals and left as it was elsewhere, so another form may be lower in them. Each value is for the lowest structure found in which the adsorbate stays whole, counted from the clean slab and the free adsorbate, and is negative for binding. A member that reacted in every start, or in effect in its lowest structure, is missing. Reactions weren't searched for and no barrier was calculated, so a member with no remark on a lower product may be only metastable too. Members can also differ in their cell, as each one's coverage shows, and unlike surfaces in their slab's thickness and in how fully they're ended."], "members": [{"member": "bare anatase TiO₂(001)", "note": "0.8 per nm²; O bonded to the surface's Ti at 1.82 Å, with 1 Ti–O bond of the slab opened; counted from a metastable form of the clean slab; its class is unchecked against measurements", "r²SCAN+rVV10": -2.98, "rev-vdW-DF2": -3.28, "RPBE-D3": -2.81, "HSE06-D3": -2.8, "ωB97M-V": -2.63}, {"member": "fluorinated anatase TiO₂(001), with 4.7 terminal F per nm²", "note": "0.8 per nm²; O bonded to the surface's Ti at 1.85 Å; its class is unchecked against measurements", "r²SCAN+rVV10": -2.03, "rev-vdW-DF2": -2.32, "RPBE-D3": -1.86, "HSE06-D3": -1.68, "ωB97M-V": -1.82}, {"member": "hydroxylated anatase TiO₂(001), with 4.7 terminal OH per nm²", "note": "0.8 per nm²; O bonded to the surface's Ti at 2.04 Å, with 1 Ti–O bond of the slab opened, reaching below the outermost atoms; its class is unchecked against measurements", "r²SCAN+rVV10": -2.06, "rev-vdW-DF2": -2.36, "RPBE-D3": -1.86, "HSE06-D3": -1.7, "ωB97M-V": -1.82}], "agreement": {"margin": 0.05, "all methods": {"on_each_member's_sign": {"agree": 3, "disagree": 0}, "on_each_pair's_order": {"agree": 2, "disagree": 0, "too_close_to_tell": 1}}, "rev-vdW-DF2 against r²SCAN+rVV10": {"on_each_member's_sign": {"agree": 3, "disagree": 0}, "on_each_pair's_order": {"agree": 2, "disagree": 0, "too_close_to_tell": 1}, "mean_difference": -0.297, "mean_absolute_difference_as_percent_of_the_mean_size": 12.6, "mean_absolute_difference_in_changes_between_members_as_percent_of_their_mean_size": 1.1}, "RPBE-D3 against r²SCAN+rVV10": {"on_each_member's_sign": {"agree": 3, "disagree": 0}, "on_each_pair's_order": {"agree": 2, "disagree": 0, "too_close_to_tell": 1}, "mean_difference": 0.18, "mean_absolute_difference_as_percent_of_the_mean_size": 7.6, "mean_absolute_difference_in_changes_between_members_as_percent_of_their_mean_size": 3.2}, "HSE06-D3 against r²SCAN+rVV10": {"on_each_member's_sign": {"agree": 3, "disagree": 0}, "on_each_pair's_order": {"agree": 2, "disagree": 0, "too_close_to_tell": 1}, "mean_difference": 0.297, "mean_absolute_difference_as_percent_of_the_mean_size": 12.6, "mean_absolute_difference_in_changes_between_members_as_percent_of_their_mean_size": 18.9}, "ωB97M-V against r²SCAN+rVV10": {"on_each_member's_sign": {"agree": 3, "disagree": 0}, "on_each_pair's_order": {"agree": 2, "disagree": 0, "too_close_to_tell": 1}, "mean_difference": 0.267, "mean_absolute_difference_as_percent_of_the_mean_size": 11.3, "mean_absolute_difference_in_changes_between_members_as_percent_of_their_mean_size": 14.7}}}]}